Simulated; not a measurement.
{"material": "I4/mcm W₅Si₃(110) on P3₁21 GaPO₄(10-12)", "family": "metals on semiconductors and insulators", "design": {"substrate": "GaPO4", "film": "W5Si3", "fit": 1}, "method": "One abrupt interface between two stoichiometric slabs in vacuum, at 0 K, with the film strained to the substrate. Indices are on the axes of each space group's standard setting. Each crystal was relaxed beforehand in r²SCAN+rVV10 in VASP. The learned potential PET-MAD ranked its faces and endings, and with D3 chose the arrangement, and but for magnetic metals and some other magnets set the film's thinning and inner displacements and each slab's far face, which DFT holds as they are. r²SCAN+rVV10 in our DFT code (PAW, 480 eV, dipole correction) relaxed up to 6 Å on each side of the interface, and the same atoms of each slab alone, for up to three pairs of endings. The values are those of the pair with the highest work of separation less the cost of its two cuts, which is the potential's less what the bare slabs gain in DFT. Band edges are those of the unstrained bulk crystals in HSE06, plus any spin–orbit shift from r²SCAN in VASP, lined up by the atoms' potentials in each slab's middle, and followed to the interface along any field there.", "check_against_measurements": {"summary": "The barriers were compared with published measurements on 249 pairs, whatever face was measured and with a pair's two barriers related by its measured gap, and were 0.45 eV off for electrons and 0.53 for holes (root mean square), with the largest misses on wide gaps. Their differences between two substrates under one metal beat predicting none, though for electrons only narrowly without the gaps of over 5 eV, but those between two metals on one substrate didn't: they were 0.44 eV off against 0.38, though 70% of those measured at 0.2 eV or more had the right sign. The works were compared with those of 62 pairs, mostly from liquid drops on ceramics or glass and then raised by 28% (the median by which the solid metals' calculated surface energies exceed their liquids' measured surface tensions), and were 0.76 J/m² too high on average, most of all on nitrides, SiC and diamond, and their differences were worse than predicting none (1.04 against 0.54 J/m²). The dipole is unchecked. Where two metals' barriers were calculated to differ by 0.65 eV or more, the measured difference was typically a third of that, so a ranking of metals is the calculation's, and may not hold in real contacts. The 25 electron barriers that were calculated at 0.6 eV or less, with 1.5 eV or more for holes, were 0.5 eV too low on average. About a fifth of the library was added after this comparison: most of its magnets, ordered alloys and semimetals, every crystal of over 24 atoms, and those with Pr, Nd or a noble gas. Eleven electron barriers with those metals, seven of them Cr's, were then 0.77 eV off, or 0.43 without Cr on BN, which was 2.2 eV too low. Three more were stopped unfinished.", "properties": {"electron barrier": {"bar": "missed, with an error in a change of substrate of 0.63 eV, against a bar of 0.40 and 1.31 for predicting no change", "least_change_taken_as_resolved": "0.65 eV"}, "hole barrier": {"bar": "missed, with an error in a change of substrate of 0.80 eV, against a bar of 0.40 and 1.71 for predicting no change", "least_change_taken_as_resolved": "0.8 eV"}}, "failed": {"a barrier's change between two metals on one substrate": "an error of 0.44 eV, against a bar of 0.40 and 0.38 for predicting no change", "work of separation": "an error in a change of 1.04 J/m², against a bar of 0.45 and 0.54 for predicting no change"}}, "known_limit": "Against measurements of liquid metals on crystals with a gap, this method's works of separation did worse than predicting no change. They are those of ideal, clean faces, and can be many times the measured ones, above all on diamond, SiC and nitrides.", "warnings": ["Nothing tests how far the two crystals would react in time, or whether this interface could be grown. Other faces, endings or oxygen contents can give very different values."], "caution": "Some of these results are doubtful; see the notes after them.", "substrate": {"formula": "GaPO4", "space_group": "P3_121", "lattice_lengths_A": [4.842, 4.842, 11.032], "face": "(10-12)", "cells_in_the_ending": 1, "outer_planes_before_relaxing": "O, GaPO₃ at 1.3 Å, O₂ at 1.5 Å, GaP at 2.0 Å", "on_the_relaxed_bare_face": "each element's outermost atom lies at a depth of 0.0 Å for O, 0.9 Å for P and 1.4 Å for Ga", "hse06_gap_eV": 6.71, "r2scan_rvv10_gap_without_spin_orbit_coupling_eV": 5.38, "spin_orbit_coupling_included": true, "bare_ionisation_energy_eV": 11.0, "bare_electron_affinity_eV": 4.29}, "film": {"formula": "W5Si3", "space_group": "I4/mcm", "lattice_lengths_A": [9.595, 9.595, 4.925], "face": "(110)", "cells_in_the_ending": 1, "outer_planes_before_relaxing": "W₂Si, W₂ at 1.0 Å, W₂Si₂ at 2.4 Å", "on_the_relaxed_bare_face": "each element's outermost atom lies at a depth of 0.0 Å for Si and 0.3 Å for W", "note": "The lattice lengths are the unstrained crystal's, and the bare levels the strained film's.", "bare_work_function_eV": 4.69}, "fit": "2 cells of W₅Si₃(110) on 1 of GaPO₄(10-12), with [001] along [1-210], in 67.1 Å² and 172 atoms; the film is strained by +2.1% and −1.7% in the plane and −0.1% along its normal", "values": {"electron_barrier_eV": 2.59, "hole_barrier_eV": 4.13, "work_of_separation_J_per_m2": 2.21, "shortest_distance_across_A": 2.01, "interface_dipole_eV": -2.19}, "standard_errors": {}, "definitions": {"electron_barrier_eV": "The substrate's conduction edge less the Fermi level.", "hole_barrier_eV": "The Fermi level less the substrate's valence edge.", "work_of_separation_J_per_m2": "The energy to part the interface into two relaxed slabs, with the film still strained.", "shortest_distance_across_A": "The shortest distance between an atom of the substrate and one of the film.", "interface_dipole_eV": "How far joining raises the film's levels against the substrate's, from where a common vacuum level puts them."}, "search": ["the learned potential PET-MAD, with D3's dispersion, relaxed 32 placings of 3 pairs of endings, and has a work of separation of 2.21 J/m² for this one", "GaPO₄ ends, before relaxing and in one cell of its face, in O, GaPO₃ at 1.3 Å, O₂ at 1.5 Å, GaP at 2.0 Å", "W₅Si₃ ends, before relaxing and in one cell of its face, in W₂Si, W₂ at 1.0 Å, W₂Si₂ at 2.4 Å"], "other_endings": ["in the same DFT with W₅Si₃ ending in Si, W₂Si at 1.0 Å, W₂ at 2.0 Å (the cut goes through a plane of Si₂, and leaves it partly filled, with Si), which ranks 0.31 J/m² behind: electron barrier 2.65 eV, hole barrier 4.06 eV, dipole −1.98 eV and work of separation 2.01 J/m², with a bare work function of 4.97 eV for W₅Si₃ and Si–O nearest across (its joined cell's furthest atom, of O, moved 0.80 Å; less sure, for states deep in a bare slab's gap)", "in the same DFT with W₅Si₃ ending in Si₂, W₂Si at 1.0 Å, W₂ at 2.0 Å, which ranks 0.51 J/m² behind: electron barrier 2.95 eV, hole barrier 3.76 eV, dipole −2.41 eV and work of separation 1.74 J/m², with a bare work function of 4.83 eV for W₅Si₃ and Si–O nearest across (its joined cell's furthest atom, of O, moved 0.72 Å; less sure, for a field in a slab and states deep in a bare slab's gap)"], "bonding": "shortest distance across 2.01 Å (W–O, the film's atom first); contacts within 1.17 times their covalent radii and 0.7 Å of both atoms' shortest: W–O 8.9 per nm² at 2.01–2.35 Å, W–Ga 6.0 per nm² at 2.65–3.08 Å", "structure": {"cell_A": [[4.842, 0.0, 0.0], [0.0, 13.858, 0.0], [0.0, 0.0, 48.0]], "symbols": "O O P Ga O O O O Ga P O O O O Ga P O O O O P Ga O O O O Ga P O O O O Ga P O O O O P Ga O O O O Ga P O O O O Ga P O O O O P Ga O O O O Ga P O O O O Ga P O O O O P Ga O O O O Ga P O O O O Ga P O O O O P Ga O O O O Ga P O O O O Ga P O O Si Si W W Si W W W W Si Si W W Si W W Si Si W W Si W W W W Si Si W W Si W W Si Si W W Si W W W W Si Si W W Si W W Si Si W W Si W W W W Si Si W W Si W W", "substrate_atoms": 108, "positions_from_the_learned_potential_A": [[4.54, 3.39, 7.0], [3.99, 0.6, 8.13], [3.88, 3.86, 8.22], [0.55, 11.27, 9.16], [4.04, 5.47, 8.33], [1.04, 12.64, 8.11], [2.36, 3.64, 8.4], [3.94, 10.27, 8.67], [3.36, 6.28, 9.71], [0.24, 13.81, 8.82], [4.51, 3.38, 9.58], [1.72, 10.02, 9.84], [1.29, 0.82, 9.55], [3.34, 8.08, 9.69], [1.34, 2.66, 9.51], [3.2, 9.59, 9.82], [4.5, 12.77, 10.04], [1.72, 5.83, 10.35], [3.86, 10.05, 11.14], [1.84, 2.99, 11.28], [1.1, 6.37, 11.63], [3.56, 13.25, 11.56], [1.15, 7.89, 11.63], [3.6, 1.19, 11.65], [4.42, 5.93, 11.57], [1.87, 12.58, 11.83], [0.15, 9.25, 12.34], [2.66, 2.23, 12.29], [1.79, 5.78, 12.86], [4.47, 12.46, 12.96], [3.56, 3.26, 13.01], [1.25, 10.5, 13.03], [3.52, 5.09, 13.03], [1.09, 12.03, 13.04], [1.77, 1.48, 13.31], [4.08, 8.34, 13.61], [1.66, 12.54, 14.36], [4.19, 5.54, 14.66], [3.51, 8.85, 14.94], [1.1, 1.93, 14.94], [3.67, 10.38, 14.95], [1.14, 3.76, 14.96], [2.05, 8.42, 15.02], [4.24, 1.3, 15.17], [2.65, 11.71, 15.66], [0.24, 4.78, 15.66], [4.24, 8.26, 16.15], [2.05, 1.14, 16.29], [1.14, 5.8, 16.35], [3.67, 13.04, 16.36], [1.1, 7.63, 16.37], [3.51, 0.71, 16.38], [4.19, 4.02, 16.65], [1.66, 10.88, 16.95], [4.08, 1.22, 17.7], [1.77, 8.08, 18.0], [1.09, 11.39, 18.28], [3.52, 4.47, 18.28], [1.25, 12.92, 18.29], [3.56, 6.3, 18.3], [4.47, 10.96, 18.36], [1.82, 3.84, 18.51], [0.23, 0.39, 19.0], [2.66, 7.32, 19.0], [1.82, 10.79, 19.48], [4.47, 3.68, 19.63], [3.56, 8.34, 19.69], [1.25, 1.72, 19.7], [3.52, 10.17, 19.71], [1.09, 3.25, 19.71], [1.77, 6.56, 19.99], [4.08, 13.41, 20.29], [1.66, 3.76, 21.04], [4.19, 10.61, 21.34], [3.51, 0.07, 21.61], [1.1, 7.0, 21.62], [3.67, 1.6, 21.63], [1.14, 8.83, 21.64], [2.05, 13.49, 21.72], [4.29, 6.46, 22.09], [2.65, 2.93, 22.32], [0.24, 9.86, 22.32], [4.26, 13.37, 22.81], [2.05, 6.27, 23.03], [1.16, 10.87, 23.04], [3.64, 4.25, 23.06], [1.06, 12.71, 23.03], [3.49, 5.77, 23.21], [4.19, 9.15, 23.37], [1.83, 2.06, 23.71], [3.96, 6.1, 24.64], [1.3, 13.05, 24.82], [1.34, 2.64, 25.05], [3.46, 9.96, 24.82], [1.19, 4.17, 24.92], [3.43, 11.79, 24.58], [4.83, 1.98, 25.35], [2.13, 8.84, 25.43], [4.75, 5.05, 25.98], [2.5, 12.51, 25.58], [2.27, 2.34, 26.22], [4.77, 9.93, 26.12], [3.03, 13.66, 26.43], [0.4, 7.53, 26.64], [3.99, 2.28, 27.0], [1.01, 8.93, 26.44], [2.2, 11.36, 26.57], [1.51, 9.33, 27.92], [3.59, 9.09, 40.99], [1.18, 9.1, 41.0], [2.39, 4.25, 39.89], [2.39, 7.01, 39.89], [4.81, 5.63, 39.9], [4.81, 8.0, 38.95], [4.81, 3.25, 38.94], [3.6, 5.63, 37.52], [1.18, 5.63, 37.52], [2.39, 3.27, 37.56], [2.39, 7.98, 37.56], [4.81, 3.19, 36.2], [4.81, 8.06, 36.2], [4.81, 5.63, 35.27], [2.39, 7.02, 35.17], [2.39, 4.23, 35.17], [1.18, 9.09, 34.17], [3.6, 9.09, 34.17], [4.8, 4.23, 33.18], [4.8, 7.03, 33.16], [2.35, 5.61, 33.1], [2.39, 8.03, 32.12], [2.37, 3.18, 32.11], [1.15, 5.63, 30.83], [3.57, 5.58, 30.86], [4.79, 3.25, 30.79], [4.77, 7.96, 30.74], [2.33, 3.2, 29.47], [2.39, 7.92, 29.42], [2.35, 5.53, 28.39], [4.71, 6.87, 28.48], [4.73, 4.32, 28.5], [1.17, 2.16, 40.99], [3.6, 2.17, 41.0], [4.81, 11.18, 39.89], [4.81, 0.08, 39.89], [2.39, 12.56, 39.9], [2.39, 1.07, 38.95], [2.39, 10.18, 38.94], [1.18, 12.55, 37.52], [3.6, 12.56, 37.52], [4.81, 10.2, 37.56], [4.81, 1.05, 37.56], [2.39, 10.12, 36.2], [2.39, 1.13, 36.2], [2.39, 12.56, 35.27], [4.81, 0.09, 35.17], [4.81, 11.16, 35.17], [3.6, 2.16, 34.17], [1.18, 2.16, 34.17], [2.4, 11.16, 33.18], [2.4, 0.1, 33.18], [4.83, 12.55, 33.11], [4.82, 1.12, 32.15], [4.82, 10.12, 32.11], [3.63, 12.59, 30.86], [1.21, 12.57, 30.85], [2.44, 10.2, 30.81], [2.42, 1.03, 30.78], [4.83, 10.25, 29.47], [0.02, 1.13, 29.37], [0.04, 12.62, 28.49], [2.51, 0.08, 28.41], [2.46, 11.31, 28.57]], "relaxed_positions_A": [[4.54, 3.39, 7.0], [3.99, 0.6, 8.13], [3.88, 3.86, 8.22], [0.55, 11.27, 9.16], [4.04, 5.47, 8.33], [1.04, 12.64, 8.11], [2.36, 3.64, 8.4], [3.94, 10.27, 8.67], [3.36, 6.28, 9.71], [0.24, 13.81, 8.82], [4.51, 3.38, 9.58], [1.72, 10.02, 9.84], [1.29, 0.82, 9.55], [3.34, 8.08, 9.69], [1.34, 2.66, 9.51], [3.2, 9.59, 9.82], [4.5, 12.77, 10.04], [1.72, 5.83, 10.35], [3.86, 10.05, 11.14], [1.84, 2.99, 11.28], [1.1, 6.37, 11.63], [3.56, 13.25, 11.56], [1.15, 7.89, 11.63], [3.6, 1.19, 11.65], [4.42, 5.93, 11.57], [1.87, 12.58, 11.83], [0.15, 9.25, 12.34], [2.66, 2.23, 12.29], [1.79, 5.78, 12.86], [4.47, 12.46, 12.96], [3.56, 3.26, 13.01], [1.25, 10.5, 13.03], [3.52, 5.09, 13.03], [1.09, 12.03, 13.04], [1.77, 1.48, 13.31], [4.08, 8.34, 13.61], [1.66, 12.54, 14.36], [4.19, 5.54, 14.66], [3.51, 8.85, 14.94], [1.1, 1.93, 14.94], [3.67, 10.38, 14.95], [1.14, 3.76, 14.96], [2.05, 8.42, 15.02], [4.24, 1.3, 15.17], [2.65, 11.71, 15.66], [0.24, 4.78, 15.66], [4.24, 8.26, 16.15], [2.05, 1.14, 16.29], [1.14, 5.8, 16.35], [3.67, 13.04, 16.36], [1.1, 7.63, 16.37], [3.51, 0.71, 16.38], [4.19, 4.02, 16.65], [1.66, 10.88, 16.95], [4.08, 1.22, 17.7], [1.77, 8.08, 18.0], [1.09, 11.39, 18.28], [3.52, 4.47, 18.28], [1.25, 12.92, 18.29], [3.56, 6.3, 18.3], [4.47, 10.96, 18.36], [1.82, 3.84, 18.51], [0.23, 0.39, 19.0], [2.66, 7.32, 19.0], [1.82, 10.79, 19.48], [4.47, 3.68, 19.63], [3.56, 8.34, 19.69], [1.25, 1.72, 19.7], [3.52, 10.17, 19.71], [1.09, 3.25, 19.71], [1.77, 6.56, 19.99], [4.08, 13.41, 20.29], [1.66, 3.76, 21.04], [4.19, 10.61, 21.34], [3.51, 0.07, 21.61], [1.1, 7.0, 21.62], [3.67, 1.6, 21.63], [1.14, 8.83, 21.64], [2.05, 13.47, 21.73], [4.28, 6.44, 22.02], [2.64, 2.91, 22.34], [0.24, 9.86, 22.33], [4.27, 13.37, 22.8], [2.06, 6.26, 23.0], [1.17, 10.87, 23.02], [3.65, 4.24, 23.02], [1.07, 12.72, 23.07], [3.51, 5.76, 23.17], [4.19, 9.16, 23.37], [1.82, 2.03, 23.71], [4.01, 6.11, 24.58], [1.28, 13.02, 24.85], [1.34, 2.62, 25.06], [3.46, 9.97, 24.82], [1.2, 4.15, 24.89], [3.43, 11.8, 24.57], [4.83, 1.96, 25.36], [2.17, 8.81, 25.43], [4.76, 5.05, 25.94], [2.51, 12.5, 25.59], [2.28, 2.34, 26.22], [4.82, 9.96, 26.05], [3.03, 13.64, 26.45], [0.38, 7.55, 26.61], [3.99, 2.29, 27.01], [1.02, 8.92, 26.41], [2.25, 11.32, 26.56], [1.51, 9.34, 27.89], [3.63, 9.1, 41.0], [1.21, 9.1, 41.01], [2.42, 4.25, 39.9], [2.42, 7.01, 39.9], [4.84, 5.63, 39.91], [4.85, 8.01, 38.96], [4.84, 3.25, 38.96], [3.63, 5.63, 37.53], [1.21, 5.63, 37.53], [2.42, 3.28, 37.58], [2.43, 7.98, 37.58], [4.84, 3.19, 36.22], [4.85, 8.06, 36.22], [4.84, 5.63, 35.29], [2.42, 7.02, 35.19], [2.42, 4.24, 35.19], [1.21, 9.09, 34.18], [3.63, 9.09, 34.18], [4.84, 4.22, 33.18], [4.84, 7.03, 33.16], [2.42, 5.62, 33.11], [2.44, 8.04, 32.12], [2.4, 3.2, 32.1], [1.19, 5.64, 30.85], [3.61, 5.62, 30.85], [4.81, 3.28, 30.77], [4.83, 7.99, 30.74], [2.35, 3.2, 29.46], [2.45, 8.01, 29.42], [2.39, 5.58, 28.46], [4.81, 6.85, 28.49], [4.79, 4.36, 28.49], [1.21, 2.17, 41.0], [3.63, 2.17, 41.01], [4.84, 11.18, 39.9], [4.84, 0.08, 39.9], [2.42, 12.56, 39.91], [2.42, 1.08, 38.96], [2.42, 10.18, 38.96], [1.21, 12.56, 37.53], [3.63, 12.56, 37.53], [4.84, 10.21, 37.58], [4.85, 1.05, 37.58], [2.42, 10.12, 36.22], [2.42, 1.13, 36.22], [2.42, 12.56, 35.29], [4.84, 0.09, 35.19], [4.84, 11.17, 35.19], [3.63, 2.16, 34.18], [1.21, 2.16, 34.18], [2.42, 11.16, 33.18], [2.42, 0.11, 33.18], [4.85, 12.56, 33.09], [4.85, 1.14, 32.14], [4.84, 10.12, 32.14], [3.65, 12.58, 30.82], [1.24, 12.58, 30.83], [2.46, 10.21, 30.83], [2.42, 1.03, 30.79], [4.85, 10.24, 29.45], [0.02, 1.12, 29.36], [0.07, 12.61, 28.48], [2.51, 0.07, 28.43], [2.44, 11.25, 28.56]], "largest_force_eV_per_A": 0.018}, "notes_on_the_results": {"warnings": ["Alone, the slab of GaPO₄ has states deep in its gap, as a face that isn't fully reconstructed does. Its bare levels, the dipole and the work may therefore be far from a real surface's, and so may the line-up where the crystals hardly bond.", "The joined cell has rearranged, moving an atom of O in GaPO₄ by 1.3 Å, and another search could end elsewhere."]}, "run_times": ["structure search with the learned potential PET-MAD and D3 (172 atoms): 796 s on 16 vCPUs (AMD EPYC).", "r²SCAN+rVV10 potentials and edges of a bulk crystal in our DFT code (18 atoms): 11 s on 16 vCPUs (AMD EPYC).", "HSE06 band edges of a bulk crystal in our DFT code (18 atoms): 16 s on 16 vCPUs (AMD EPYC).", "r²SCAN+rVV10 relaxation of a slab in our DFT code, 7 runs (64 to 172 atoms): 158 to 1,427 s each on 16 vCPUs (AMD EPYC, Intel Xeon).", "r²SCAN+rVV10 single point of a slab in our DFT code, 7 runs (64 to 172 atoms): 66 to 731 s each on 16 vCPUs (Intel Xeon)."]}